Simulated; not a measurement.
{"formula": "La8Ti", "space_group": "I4/mmm", "property": "plasma frequency and Fermi velocity", "method": {"name": "r²SCAN", "program": "The DFT code and BoltzTraP2 26.3.1", "known_error": "In our tests on 28 metals, its plasma frequencies missed the measured ones by 13% in the median and were mostly too high, most of all in the magnets Fe and FeSn, at 1.7 and 2.6 times the measured."}, "notes": ["BoltzTraP2 interpolated the bands from 1170 irreducible k-points. The sums over the Fermi surface are at 300 K, without spin–orbit coupling. The plasma frequency is Drude's, unscreened. All electrons are taken to have one mean free path λ, which isn't calculated. Correlations that make electrons heavier are left out.", "These are the figures of the magnetic order that is given, and can change much with that order.", "The remaining notes are on the crystal's structure and ground state.", "r²SCAN can give a metal moments that are too large, or that the real one lacks, and can choose the wrong order."], "values": {"plasma_frequency_eV": 3.05, "rms_fermi_velocity_1e5_m_per_s": 3.1, "resistivity_times_mean_free_path_1e-16_ohm_m2": 17.9, "lowest_plasma_frequency_eV": 2.88, "highest_plasma_frequency_eV": 3.36, "resistivity_times_mean_free_path_along_best_axis_1e-16_ohm_m2": 14.2, "resistivity_times_mean_free_path_along_worst_axis_1e-16_ohm_m2": 20.7, "spin_polarisation_of_current_percent": -10}, "structure": {"cell": {"a": 10.931, "c": 5.227}, "sites": [["La", "8h", 0.3386, 0.3386, 0], ["La", "8i", 0.3269, 0, 0], ["Ti", "2a", 0, 0, 0]], "relaxed_in": "r²SCAN", "starting_structure": "a guess, made by putting other elements into a known structure and scaling its cell"}, "ground_state": {"method": "r²SCAN", "program": "dft", "energy_above_hull_meV_per_atom": 92, "magnetic_order": "ferromagnetic"}, "notes_on_the_results": {"notes": ["The plasma frequency is 2.88 eV in the ab plane and 3.36 along c, with a root mean square of 3.05.", "The resistivity times λ is 20.7 × 10⁻¹⁶ Ω m² in the ab plane and 14.2 along c, with a harmonic mean of 17.9.", "The mean plasma frequency is 2.05 eV for the majority spin and 2.26 eV for the minority spin, which add in squares. In these sums the two spins have 0.56 and 0.72 states per eV and atom, with root-mean-square velocities of 3.14 and 3.06 × 10⁵ m/s. With one relaxation time, the current's spin polarisation is 10%, in favour of the minority spin."]}, "run_times": {"this_property": ["r²SCAN single point with band energies, 10 runs (9 atoms, 320 k-points, spin-polarised): from 31 s (bands at 78 k-points) to 60 s (bands at 320 k-points) on 16 vCPUs, summing to 8.2 min.", "BoltzTraP2, band interpolation and Boltzmann transport, 5 runs (9 atoms): from 6 s (24 bands, 42 irreducible k-points) to 20 s (26 bands, 1,170 irreducible k-points) on 4 vCPUs (AMD EPYC), summing to 50 s.", "Together these used 2.2 vCPU-hours."]}}